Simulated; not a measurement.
{"series": "Single impacts of Ar on α-quartz SiO₂(0001) with 9.7 geminal silanols per nm², after 9.7 exchanges per nm² of OH for F, along the normal, aimed at point 1 of an evenly scattered sequence", "what_changes": "the impact's energy", "about": "These values are gathered from the members' own records, and the series may have further members that aren't given here. A pair of members is compared in the methods that have both. The methods disagree on it if two put it in opposite orders, each by more than any stated margin, and it's otherwise too close to tell if one is within that margin. Signs are counted likewise. A percentage is null where the mean size is within the margin. Agreement between methods doesn't show that they're right.", "quantities": [{"quantity": "the share of its energy that the projectile takes away, in %", "methods_and_checks": ["Each value is from one trajectory of a neutral atom into a slab at rest, by Born–Oppenheimer dynamics in VASP in the functional that is named. It hasn't been checked against measurements. The periodic cells are small, which can change what leaves and the damage. Such cells were tested against much larger ones with Ar, on a learned potential. Where either cell lost an atom off its top, both lost as many in about 70%. The counts of broken bonds differed by 28% of their mean. Bonds are judged by distance."], "members": [{"member": "25 eV", "note": "In r²SCAN: The Ar is reflected, and keeps 3.61 eV (14.4% of its energy). Nothing else leaves within 310 fs. No bond is left broken or new.", "r²SCAN": 14.4}, {"member": "50 eV", "note": "In r²SCAN: The Ar is reflected, and keeps 2.34 eV (4.7% of its energy). Nothing else leaves within 459 fs. Once relaxed, atoms of the slab that have moved by over 1 Å: 1 Si, 1 O and 2 F (the deepest began 1.8 Å beneath the host's top). The furthest move is 2.71 Å. Bonds between its remaining atoms that are broken: 1 Si–O. New ones: 2 Si–O (1.79 to 1.90 Å).", "r²SCAN": 4.7}]}, {"quantity": "the projectile's greatest depth beneath the host's highest atom, in Å", "methods_and_checks": ["Each value is from one trajectory of a neutral atom into a slab at rest, by Born–Oppenheimer dynamics in VASP in the functional that is named. It hasn't been checked against measurements."], "members": [{"member": "25 eV", "r²SCAN": 0.06}, {"member": "50 eV", "r²SCAN": 0.72}]}, {"quantity": "the greatest kinetic energy of any of the slab's atoms, in eV", "methods_and_checks": ["Each value is from one trajectory of a neutral atom into a slab at rest, by Born–Oppenheimer dynamics in VASP in the functional that is named. It hasn't been checked against measurements."], "members": [{"member": "25 eV", "r²SCAN": 6.47}, {"member": "50 eV", "r²SCAN": 10.42}]}, {"quantity": "the potential energy at the step with the greatest force on the projectile, in eV", "methods_and_checks": ["Single points in VASP on structures from one r²SCAN trajectory for each member, counted from the slab at rest and the projectile far away. All the methods share those structures, and what an impact leaves is partly chance, so their agreement doesn't make a jump between members a trend. No such energy has been checked against a measurement."], "members": [{"member": "25 eV", "r²SCAN": 5.09, "r²SCAN+rVV10": 4.99, "PBEsol": 4.85, "RPBE": 5.47}, {"member": "50 eV", "r²SCAN": 23.64, "r²SCAN+rVV10": 23.39, "PBEsol": 22.44, "RPBE": 24.41}], "agreement": {"margin": 0.2, "all methods": {"on_each_member's_sign": {"agree": 2, "disagree": 0}, "on_each_pair's_order": {"agree": 1, "disagree": 0}}, "r²SCAN+rVV10 against r²SCAN": {"on_each_member's_sign": {"agree": 2, "disagree": 0}, "on_each_pair's_order": {"agree": 1, "disagree": 0}, "mean_difference": -0.175, "mean_absolute_difference_as_percent_of_the_mean_size": 1.2, "mean_absolute_difference_in_changes_between_members_as_percent_of_their_mean_size": 0.8}, "PBEsol against r²SCAN": {"on_each_member's_sign": {"agree": 2, "disagree": 0}, "on_each_pair's_order": {"agree": 1, "disagree": 0}, "mean_difference": -0.72, "mean_absolute_difference_as_percent_of_the_mean_size": 5.0, "mean_absolute_difference_in_changes_between_members_as_percent_of_their_mean_size": 5.2}, "RPBE against r²SCAN": {"on_each_member's_sign": {"agree": 2, "disagree": 0}, "on_each_pair's_order": {"agree": 1, "disagree": 0}, "mean_difference": 0.575, "mean_absolute_difference_as_percent_of_the_mean_size": 4.0, "mean_absolute_difference_in_changes_between_members_as_percent_of_their_mean_size": 2.1}}}]}